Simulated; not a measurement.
{"material": "Ibam Na₃AgO₂(112) on P4₂/mnm PbO₂(100)", "family": "junctions of semiconductors and insulators", "design": {"substrate": "PbO2", "film": "Na3AgO2", "fit": 1}, "method": "Our DFT code. r²SCAN+rVV10 with PAW at 480 eV and a dipole correction, on two stoichiometric slabs that meet at one interface, in vacuum. A metal's slab is about 12 Å thick, and another's about 18 to 22 Å, or less in the densest crystals. The learned potential PET-MAD, with D3, thins the strained film, relaxes each slab's far face, and searches the placings of a few stored endings. It moves a magnetic metal, and some other magnets, only as a whole, and those thin as a usual metal does. For up to three pairs of endings, DFT then relaxes up to 6 Å on each side of the interface, with the rest of the film rigid, and the same atoms of each slab alone. The values are those of the pair with the highest work of separation less the cost of its two cuts, which is the potential's less what the bare slabs gain in DFT. Band edges are the unstrained bulk crystals' in HSE06, plus spin–orbit shifts from r²SCAN in VASP where an element is as heavy as Cu (in a magnet, only with Se, Br, Te or I). They are lined up by the atoms' potentials in each slab's middle, and followed to the interface along any field there. Where a metal's carriers enter r²SCAN's own bands, they are read just behind the relaxed atoms. The crystals were relaxed once beforehand in VASP's r²SCAN+rVV10, and PET-MAD ranked their faces.", "check_against_measurements": {"summary": "The valence offsets were compared with published measurements on 103 pairs, whatever face was measured, and the conduction offsets on 40, many of them derived from measured gaps. They were 0.91 and 0.93 eV off (root mean square). Half of the valence offsets were within 0.38 eV, but 19 missed by over 1 eV, and the worst by 3.9 eV. Sorted afterwards, those with a face that is said to be made neutral by a partly filled plane, or with a warning of a field, did no better than predicting no change, and those with a gap of over 6 eV were about 1.2 eV off. The work and the dipole are unchecked. About a fifth of the library was added after this comparison: most of its magnets, ordered alloys and semimetals, every crystal of over 24 atoms, and those with Pr, Nd or a noble gas.", "properties": {"valence offset": {"bar": "missed, with a mean error in a change of 0.92 eV, against a bar of 0.35 and 1.76 for predicting no change", "least_change_taken_as_resolved": "0.95 eV"}, "conduction offset": {"bar": "missed, with a mean error in a change of 0.70 eV, against a bar of 0.35 and 1.42 for predicting no change", "least_change_taken_as_resolved": "0.95 eV"}}}, "known_limit": "Our DFT code often warns that a k-mesh, which is shifted off Γ, lacks the crystal's symmetry. For 107 bulk crystals with that warning, the HSE06 gaps were within 0.1 eV of VASP's. Its effect on the slabs is untested.", "no_result": "PbO₂ has no gap in HSE06 with spin–orbit coupling.", "run_times": ["r²SCAN+rVV10 potentials and edges of a bulk crystal in our DFT code, 2 runs (6 to 12 atoms): 8 to 19 s each on 16 vCPUs (AMD EPYC, Intel Xeon).", "HSE06 band edges of a bulk crystal in our DFT code, 2 runs (6 to 12 atoms): 9 to 28 s each on 16 vCPUs (AMD EPYC, Intel Xeon).", "structure search with the learned potential PET-MAD and D3 (216 atoms): 669 s on 16 vCPUs (AMD EPYC)."]}